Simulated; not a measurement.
{"material": "P6₃/mmc AuSn(10-11) on F-43m BeTe(110)", "family": "metals on semiconductors and insulators", "design": {"substrate": "BeTe", "film": "AuSn", "fit": 1}, "method": "One abrupt interface between two stoichiometric slabs in vacuum, at 0 K, with the film strained to the substrate. Indices are on the axes of each space group's standard setting. Each crystal was relaxed beforehand in r²SCAN+rVV10 in VASP. The learned potential PET-MAD ranked its faces and endings, and with D3 chose the arrangement, and but for magnetic metals and some other magnets set the film's thinning and inner displacements and each slab's far face, which DFT holds as they are. r²SCAN+rVV10 in our DFT code (PAW, 480 eV, dipole correction) relaxed up to 6 Å on each side of the interface, and the same atoms of each slab alone, for up to three pairs of endings. The values are those of the pair with the highest work of separation less the cost of its two cuts, which is the potential's less what the bare slabs gain in DFT. Band edges are those of the unstrained bulk crystals in HSE06, plus any spin–orbit shift from r²SCAN in VASP, lined up by the atoms' potentials in each slab's middle, and followed to the interface along any field there.", "check_against_measurements": {"summary": "The barriers were compared with published measurements on 249 pairs, whatever face was measured and with a pair's two barriers related by its measured gap, and were 0.45 eV off for electrons and 0.53 for holes (root mean square), with the largest misses on wide gaps. Their differences between two substrates under one metal beat predicting none, though for electrons only narrowly without the gaps of over 5 eV, but those between two metals on one substrate didn't: they were 0.44 eV off against 0.38, though 70% of those measured at 0.2 eV or more had the right sign. The works were compared with those of 62 pairs, mostly from liquid drops on ceramics or glass and then raised by 28% (the median by which the solid metals' calculated surface energies exceed their liquids' measured surface tensions), and were 0.76 J/m² too high on average, most of all on nitrides, SiC and diamond, and their differences were worse than predicting none (1.04 against 0.54 J/m²). The dipole is unchecked. Where two metals' barriers were calculated to differ by 0.65 eV or more, the measured difference was typically a third of that, so a ranking of metals is the calculation's, and may not hold in real contacts. The 25 electron barriers that were calculated at 0.6 eV or less, with 1.5 eV or more for holes, were 0.5 eV too low on average. About a fifth of the library was added after this comparison: most of its magnets, ordered alloys and semimetals, every crystal of over 24 atoms, and those with Pr, Nd or a noble gas. Eleven electron barriers with those metals, seven of them Cr's, were then 0.77 eV off, or 0.43 without Cr on BN, which was 2.2 eV too low. Three more were stopped unfinished.", "properties": {"electron barrier": {"bar": "missed, with an error in a change of substrate of 0.63 eV, against a bar of 0.40 and 1.31 for predicting no change", "least_change_taken_as_resolved": "0.65 eV"}, "hole barrier": {"bar": "missed, with an error in a change of substrate of 0.80 eV, against a bar of 0.40 and 1.71 for predicting no change", "least_change_taken_as_resolved": "0.8 eV"}}, "failed": {"a barrier's change between two metals on one substrate": "an error of 0.44 eV, against a bar of 0.40 and 0.38 for predicting no change", "work of separation": "an error in a change of 1.04 J/m², against a bar of 0.45 and 0.54 for predicting no change"}}, "known_limit": "Against measurements of liquid metals on crystals with a gap, this method's works of separation did worse than predicting no change. They are those of ideal, clean faces, and can be many times the measured ones, above all on diamond, SiC and nitrides. Our DFT code often warns that a k-mesh, which is shifted off Γ, lacks the crystal's symmetry. For 107 bulk crystals with that warning, the HSE06 gaps were within 0.1 eV of VASP's. Its effect on the slabs is untested.", "warnings": ["Nothing tests how far the two crystals would react in time, or whether this interface could be grown. Other faces, endings or oxygen contents can give very different values."], "caution": "Some of these results are doubtful; see the notes after them.", "substrate": {"formula": "BeTe", "space_group": "F-43m", "lattice_lengths_A": [5.645, 5.645, 5.645], "face": "(110)", "cells_in_the_ending": 1, "outer_planes_before_relaxing": "BeTe, BeTe at 2.0 Å", "on_the_relaxed_bare_face": "each element's outermost atom lies at a depth of 0.0 Å for Te and 0.6 Å for Be", "hse06_gap_eV": 2.38, "r2scan_rvv10_gap_without_spin_orbit_coupling_eV": 2.3, "spin_orbit_coupling_included": true, "bare_ionisation_energy_eV": 5.42, "bare_electron_affinity_eV": 3.03}, "film": {"formula": "AuSn", "space_group": "P6_3/mmc", "lattice_lengths_A": [4.334, 4.334, 5.586], "face": "(10-11)", "cells_in_the_ending": 1, "outer_planes_before_relaxing": "Au, AuSn at 1.4 Å, Sn at 1.8 Å", "on_the_relaxed_bare_face": "each element's outermost atom lies at a depth of 0.0 Å for Au and 0.6 Å for Sn", "note": "The lattice lengths are the unstrained crystal's, and the bare levels the strained film's.", "bare_work_function_eV": 4.63}, "fit": "4 cells of AuSn(10-11) on 5 of BeTe(110), with [11-2-3] along [1-1-2], in 112.7 Å² and 164 atoms; the film is strained by +0.1% and −3.6% in the plane and +2.6% along its normal", "values": {"electron_barrier_eV": 1.65, "hole_barrier_eV": 0.73, "work_of_separation_J_per_m2": 0.63, "shortest_distance_across_A": 2.28, "interface_dipole_eV": -0.06}, "standard_errors": {}, "definitions": {"electron_barrier_eV": "The substrate's conduction edge less the Fermi level.", "hole_barrier_eV": "The Fermi level less the substrate's valence edge.", "work_of_separation_J_per_m2": "The energy to part the interface into two relaxed slabs, with the film still strained.", "shortest_distance_across_A": "The shortest distance between an atom of the substrate and one of the film.", "interface_dipole_eV": "How far joining raises the film's levels against the substrate's, from where a common vacuum level puts them."}, "search": ["the learned potential PET-MAD, with D3's dispersion, relaxed 32 placings of 2 pairs of endings, and has a work of separation of 0.70 J/m² for this one", "BeTe ends, before relaxing and in one cell of its face, in BeTe, BeTe at 2.0 Å", "AuSn ends, before relaxing and in one cell of its face, in Au, AuSn at 1.4 Å, Sn at 1.8 Å"], "other_endings": ["in the same DFT with AuSn ending in AuSn, Sn at 0.5 Å, Au at 1.8 Å, which ranks 0.13 J/m² behind: electron barrier 1.53 eV, hole barrier 0.85 eV, dipole −0.15 eV and work of separation 0.50 J/m², with a bare work function of 4.42 eV for AuSn and Au–Be nearest across (its joined cell's furthest atom, of Sn, moved 0.74 Å)"], "bonding": "shortest distance across 2.28 Å (Au–Be, the film's atom first); contacts within 1.17 times their covalent radii and 0.7 Å of both atoms' shortest: Au–Be 3.6 per nm² at 2.28–2.52 Å, Au–Te 2.7 per nm² at 2.84–3.10 Å", "structure": {"cell_A": [[3.992, 5.645, 0.0], [-11.975, 11.29, 0.0], [0.0, 0.0, 44.8]], "symbols": "Be Te Be Te Be Te Be Te Be Te Be Te Be Te Be Te Be Te Be Te Be Te Be Te Be Te Be Te Be Te Be Te Be Te Be Te Be Te Be Te Be Te Be Te Be Te Be Te Be Te Be Te Be Te Be Te Be Te Be Te Be Te Be Te Be Te Be Te Be Te Be Te Be Te Be Te Be Te Be Te Be Te Be Te Be Te Be Te Be Te Be Te Be Te Be Te Be Te Be Te Sn Au Sn Au Sn Au Sn Au Sn Au Sn Au Sn Au Sn Au Sn Au Sn Au Sn Au Sn Au Sn Au Sn Au Sn Au Sn Au Sn Au Sn Au Sn Au Sn Au Sn Au Sn Au Sn Au Sn Au Sn Au Sn Au Sn Au Sn Au Sn Au Sn Au Sn Au Sn Au", "substrate_atoms": 100, "positions_from_the_learned_potential_A": [[-5.98, 13.7, 7.43], [-7.98, 12.59, 6.79], [-7.98, 11.3, 8.87], [-9.98, 9.88, 8.95], [-5.99, 14.1, 10.94], [-7.98, 12.69, 10.91], [-7.98, 11.29, 12.91], [-9.98, 9.88, 12.91], [-5.99, 14.11, 14.91], [-7.98, 12.7, 14.91], [-7.98, 11.29, 16.9], [-9.98, 9.88, 16.9], [-5.99, 14.11, 18.9], [-7.98, 12.7, 18.9], [-7.97, 11.28, 20.85], [-9.97, 9.89, 20.87], [-5.95, 14.09, 22.8], [-7.98, 12.75, 22.82], [-7.94, 11.05, 24.41], [-9.86, 9.76, 24.85], [-1.99, 8.06, 7.43], [-3.99, 6.95, 6.79], [-3.99, 5.66, 8.87], [-1.99, 9.88, 8.95], [-1.99, 8.46, 10.94], [-3.99, 7.04, 10.91], [-3.99, 5.64, 12.91], [-2.0, 9.88, 12.91], [-2.0, 8.47, 14.91], [-3.99, 7.06, 14.91], [-3.99, 5.64, 16.9], [-2.0, 9.88, 16.9], [-2.0, 8.47, 18.9], [-3.99, 7.06, 18.9], [-4.0, 5.64, 20.9], [-1.99, 9.86, 20.91], [-2.03, 8.47, 22.93], [-4.01, 7.04, 22.94], [-3.98, 5.58, 24.96], [-2.02, 9.79, 25.01], [-5.98, 8.06, 7.43], [-3.99, 12.59, 6.79], [-3.99, 11.3, 8.87], [-5.98, 9.88, 8.95], [-5.99, 8.46, 10.94], [-3.99, 12.69, 10.91], [-3.99, 11.29, 12.91], [-5.99, 9.88, 12.91], [-5.99, 8.47, 14.91], [-3.99, 12.7, 14.91], [-3.99, 11.29, 16.9], [-5.99, 9.88, 16.9], [-5.99, 8.47, 18.9], [-3.99, 12.7, 18.9], [-3.96, 11.27, 20.86], [-5.97, 9.89, 20.86], [-5.94, 8.51, 22.84], [-3.96, 12.71, 22.84], [-3.8, 11.42, 24.91], [-5.92, 9.96, 24.86], [-9.97, 13.7, 7.43], [0.01, 1.3, 6.79], [0.0, 0.01, 8.87], [2.0, 4.24, 8.95], [-9.98, 14.1, 10.94], [0.0, 1.4, 10.91], [0.0, 0.0, 12.91], [2.0, 4.23, 12.91], [-9.98, 14.11, 14.91], [0.0, 1.41, 14.91], [0.0, 0.0, 16.9], [2.0, 4.23, 16.9], [-9.98, 14.11, 18.9], [0.0, 1.41, 18.9], [3.98, 5.65, 20.88], [1.98, 4.25, 20.87], [1.98, 2.82, 22.82], [-0.02, 1.42, 22.88], [-7.95, 16.64, 24.52], [1.98, 4.11, 24.9], [-1.99, 2.41, 7.43], [0.01, 6.95, 6.79], [0.0, 5.66, 8.87], [-1.99, 4.24, 8.95], [-1.99, 2.81, 10.94], [0.0, 7.04, 10.91], [0.0, 5.64, 12.91], [-2.0, 4.23, 12.91], [-2.0, 2.82, 14.91], [0.0, 7.06, 14.91], [0.0, 5.64, 16.9], [-2.0, 4.23, 16.9], [-2.0, 2.82, 18.9], [0.0, 7.06, 18.9], [-0.04, 5.64, 20.89], [-2.02, 4.21, 20.91], [-2.07, 2.78, 22.9], [-0.06, 7.02, 22.91], [-0.12, 5.4, 24.71], [-2.07, 4.05, 24.95], [-0.9, 1.0, 38.01], [-10.21, 13.38, 37.65], [0.32, 4.39, 37.55], [-11.1, 11.0, 36.19], [-10.46, 13.37, 34.83], [0.11, 4.52, 34.61], [2.71, 5.57, 34.35], [-0.64, 2.31, 32.99], [0.05, 4.71, 31.69], [2.65, 5.73, 31.46], [-10.73, 12.43, 31.13], [1.91, 3.54, 29.83], [2.56, 6.02, 28.66], [-10.84, 12.61, 28.25], [-0.26, 3.73, 27.95], [-7.77, 15.99, 26.89], [-0.9, 8.06, 38.01], [-2.23, 3.51, 37.65], [-3.68, 5.8, 37.55], [0.87, 6.77, 36.19], [-2.48, 3.49, 34.83], [-3.88, 5.93, 34.61], [-1.28, 6.98, 34.35], [-0.64, 9.37, 32.99], [-3.97, 6.14, 31.67], [-1.34, 7.17, 31.4], [1.23, 8.24, 31.16], [-2.08, 4.96, 29.81], [-1.48, 7.32, 28.48], [-2.88, 2.74, 28.25], [-4.34, 5.1, 28.06], [0.39, 6.14, 26.82], [-4.89, 9.47, 38.01], [-2.23, 10.56, 37.65], [-3.68, 12.85, 37.55], [-3.12, 8.18, 36.19], [-2.48, 10.54, 34.83], [-3.88, 12.98, 34.61], [-5.27, 8.39, 34.35], [-4.63, 10.78, 32.99], [-7.94, 7.54, 31.7], [-5.37, 8.59, 31.36], [-2.79, 9.59, 31.13], [-6.16, 6.31, 29.8], [-5.58, 8.69, 28.44], [-3.0, 9.57, 28.21], [-4.35, 12.0, 27.98], [-3.69, 7.24, 26.57], [-8.89, 10.88, 38.01], [-6.22, 11.97, 37.65], [-7.67, 14.27, 37.55], [-7.11, 9.59, 36.19], [-6.47, 11.95, 34.83], [-7.87, 14.4, 34.61], [-9.26, 9.81, 34.35], [-8.62, 12.19, 32.99], [-7.9, 14.54, 31.65], [-9.33, 9.98, 31.42], [-6.76, 11.04, 31.1], [-6.05, 13.37, 29.75], [-9.45, 10.17, 28.58], [-6.97, 11.02, 28.06], [-8.24, 13.51, 27.95], [-7.11, 7.7, 26.09]], "relaxed_positions_A": [[-5.98, 13.7, 7.43], [-7.98, 12.59, 6.79], [-7.98, 11.3, 8.87], [-9.98, 9.88, 8.95], [-5.99, 14.1, 10.94], [-7.98, 12.69, 10.91], [-7.98, 11.29, 12.91], [-9.98, 9.88, 12.91], [-5.99, 14.11, 14.91], [-7.98, 12.7, 14.91], [-7.98, 11.29, 16.9], [-9.98, 9.88, 16.9], [-5.99, 14.11, 18.9], [-7.98, 12.7, 18.9], [-7.96, 11.27, 20.85], [-9.97, 9.89, 20.87], [-5.94, 14.08, 22.81], [-7.96, 12.74, 22.82], [-7.93, 11.06, 24.47], [-9.86, 9.76, 24.87], [-1.99, 8.06, 7.43], [-3.99, 6.95, 6.79], [-3.99, 5.66, 8.87], [-1.99, 9.88, 8.95], [-1.99, 8.46, 10.94], [-3.99, 7.04, 10.91], [-3.99, 5.64, 12.91], [-2.0, 9.88, 12.91], [-2.0, 8.47, 14.91], [-3.99, 7.06, 14.91], [-3.99, 5.64, 16.9], [-2.0, 9.88, 16.9], [-2.0, 8.47, 18.9], [-3.99, 7.06, 18.9], [-3.99, 5.64, 20.91], [-1.99, 9.86, 20.91], [-2.02, 8.48, 22.92], [-3.99, 7.04, 22.94], [-3.95, 5.6, 24.99], [-2.01, 9.82, 24.98], [-5.98, 8.06, 7.43], [-3.99, 12.59, 6.79], [-3.99, 11.3, 8.87], [-5.98, 9.88, 8.95], [-5.99, 8.46, 10.94], [-3.99, 12.69, 10.91], [-3.99, 11.29, 12.91], [-5.99, 9.88, 12.91], [-5.99, 8.47, 14.91], [-3.99, 12.7, 14.91], [-3.99, 11.29, 16.9], [-5.99, 9.88, 16.9], [-5.99, 8.47, 18.9], [-3.99, 12.7, 18.9], [-3.95, 11.28, 20.87], [-5.96, 9.89, 20.86], [-5.92, 8.5, 22.84], [-3.94, 12.73, 22.85], [-3.79, 11.42, 24.93], [-5.9, 9.95, 24.84], [-9.97, 13.7, 7.43], [0.01, 1.3, 6.79], [0.0, 0.01, 8.87], [2.0, 4.24, 8.95], [-9.98, 14.1, 10.94], [0.0, 1.4, 10.91], [0.0, 0.0, 12.91], [2.0, 4.23, 12.91], [-9.98, 14.11, 14.91], [0.0, 1.41, 14.91], [0.0, 0.0, 16.9], [2.0, 4.23, 16.9], [-9.98, 14.11, 18.9], [0.0, 1.41, 18.9], [3.99, 5.64, 20.88], [1.98, 4.24, 20.87], [2.0, 2.8, 22.82], [-0.0, 1.41, 22.88], [-7.95, 16.63, 24.53], [2.0, 4.12, 24.86], [-1.99, 2.41, 7.43], [0.01, 6.95, 6.79], [0.0, 5.66, 8.87], [-1.99, 4.24, 8.95], [-1.99, 2.81, 10.94], [0.0, 7.04, 10.91], [0.0, 5.64, 12.91], [-2.0, 4.23, 12.91], [-2.0, 2.82, 14.91], [0.0, 7.06, 14.91], [0.0, 5.64, 16.9], [-2.0, 4.23, 16.9], [-2.0, 2.82, 18.9], [0.0, 7.06, 18.9], [-0.03, 5.64, 20.9], [-2.01, 4.21, 20.9], [-2.06, 2.77, 22.9], [-0.06, 7.01, 22.92], [-0.09, 5.4, 24.75], [-2.06, 4.05, 24.93], [-0.96, 1.03, 38.05], [-10.27, 13.41, 37.69], [0.26, 4.42, 37.59], [-11.16, 11.03, 36.23], [-10.52, 13.39, 34.87], [0.05, 4.55, 34.65], [2.65, 5.6, 34.39], [-0.7, 2.34, 33.03], [0.01, 4.72, 31.7], [2.62, 5.75, 31.48], [-10.78, 12.41, 31.14], [1.89, 3.53, 29.84], [2.53, 6.0, 28.64], [-10.85, 12.6, 28.27], [-0.21, 3.76, 27.9], [-7.75, 15.96, 26.95], [-0.96, 8.09, 38.05], [-2.29, 3.53, 37.69], [-3.74, 5.83, 37.59], [0.81, 6.8, 36.23], [-2.54, 3.52, 34.87], [-3.94, 5.96, 34.65], [-1.34, 7.01, 34.39], [-0.7, 9.4, 33.03], [-3.98, 6.12, 31.67], [-1.39, 7.18, 31.45], [1.19, 8.25, 31.19], [-2.06, 5.0, 29.79], [-1.47, 7.35, 28.47], [-2.85, 2.77, 28.34], [-4.33, 5.12, 28.01], [0.37, 6.23, 26.82], [-4.95, 9.5, 38.05], [-2.29, 10.59, 37.69], [-3.74, 12.88, 37.59], [-3.18, 8.21, 36.23], [-2.54, 10.57, 34.87], [-3.94, 13.01, 34.65], [-5.33, 8.42, 34.39], [-4.69, 10.81, 33.03], [-8.0, 7.54, 31.7], [-5.41, 8.57, 31.42], [-2.84, 9.59, 31.2], [-6.15, 6.28, 29.84], [-5.57, 8.65, 28.48], [-3.01, 9.61, 28.28], [-4.35, 12.02, 28.03], [-3.65, 7.3, 26.59], [-8.95, 10.91, 38.05], [-6.28, 12.0, 37.69], [-7.73, 14.3, 37.59], [-7.17, 9.62, 36.23], [-6.53, 11.98, 34.87], [-7.93, 14.43, 34.65], [-9.32, 9.83, 34.39], [-8.68, 12.22, 33.03], [-7.95, 14.56, 31.66], [-9.37, 9.99, 31.46], [-6.8, 11.01, 31.16], [-6.13, 13.36, 29.78], [-9.44, 10.12, 28.59], [-6.94, 11.0, 28.2], [-8.26, 13.45, 27.88], [-7.1, 7.72, 26.15]], "largest_force_eV_per_A": 0.018}, "notes_on_the_results": {"warnings": ["The joined cell has rearranged, moving an atom of Au in AuSn by 1.5 Å, and another search could end elsewhere."]}, "run_times": ["structure search with the learned potential PET-MAD and D3 (164 atoms): 330 s on 16 vCPUs (AMD EPYC).", "r²SCAN+rVV10 potentials and edges of a bulk crystal in our DFT code (2 atoms): 4 s on 16 vCPUs (AMD EPYC).", "HSE06 band edges of a bulk crystal in our DFT code (2 atoms): 6 s on 16 vCPUs (Intel Xeon).", "r²SCAN+rVV10 relaxation of a slab in our DFT code, 5 runs (64 to 164 atoms): 55 to 815 s each on 16 vCPUs (Intel Xeon).", "r²SCAN+rVV10 single point of a slab in our DFT code, 5 runs (64 to 164 atoms): 142 to 934 s each on 16 vCPUs (Intel Xeon)."]}